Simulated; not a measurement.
{"material": "Cmc2₁ SrBi₂Ta₂O₉(110) on Pnma Sr₂Sn(101)", "family": "junctions of semiconductors and insulators", "design": {"substrate": "Sr2Sn", "film": "SrBi2Ta2O9", "fit": 1}, "method": "One abrupt interface between two stoichiometric slabs in vacuum, at 0 K, with the film strained to the substrate. Indices are on the axes of each space group's standard setting. Each crystal was relaxed beforehand in r²SCAN+rVV10 in VASP. The learned potential PET-MAD ranked its faces and endings, and with D3 chose the arrangement, and but for magnetic metals and some other magnets set the film's thinning and inner displacements and each slab's far face, which DFT holds as they are. r²SCAN+rVV10 in our DFT code (PAW, 480 eV, dipole correction) relaxed up to 6 Å on each side of the interface, and the same atoms of each slab alone, for up to three pairs of endings. The values are those of the pair with the highest work of separation less the cost of its two cuts, which is the potential's less what the bare slabs gain in DFT. Band edges are those of the unstrained bulk crystals in HSE06, plus any spin–orbit shift from r²SCAN in VASP, lined up by the atoms' potentials in each slab's middle, and followed to the interface along any field there.", "check_against_measurements": {"summary": "The valence offsets were compared with published measurements on 103 pairs, whatever face was measured, and the conduction offsets on 40, many of them derived from measured gaps. They were 0.91 and 0.93 eV off (root mean square). Half of the valence offsets were within 0.38 eV, but 19 missed by over 1 eV, and the worst by 3.9 eV. Sorted afterwards, those with a face that is said to be made neutral by a partly filled plane, or with a warning of a field, did no better than predicting no change, and those with a gap of over 6 eV were about 1.2 eV off. The work and the dipole are unchecked. About a fifth of the library was added after this comparison: most of its magnets, ordered alloys and semimetals, every crystal of over 24 atoms, and those with Pr, Nd or a noble gas.", "properties": {"valence offset": {"bar": "missed, with a mean error in a change of 0.92 eV, against a bar of 0.35 and 1.76 for predicting no change", "least_change_taken_as_resolved": "0.95 eV"}, "conduction offset": {"bar": "missed, with a mean error in a change of 0.70 eV, against a bar of 0.35 and 1.42 for predicting no change", "least_change_taken_as_resolved": "0.95 eV"}}}, "known_limit": "Our DFT code often warns that a k-mesh, which is shifted off Γ, lacks the crystal's symmetry. For 107 bulk crystals with that warning, the HSE06 gaps were within 0.1 eV of VASP's. Its effect on the slabs is untested.", "warnings": ["Only those faces of SrBi₂Ta₂O₉ that have small cells were tried, so it may have one of lower energy.", "Nothing tests how far the two crystals would react in time, or whether this interface could be grown. Other faces, endings or oxygen contents can give very different values."], "caution": "Some of these results are doubtful; see the notes after them.", "substrate": {"formula": "Sr2Sn", "space_group": "Pnma", "lattice_lengths_A": [8.388, 5.35, 10.078], "face": "(101)", "cells_in_the_ending": 1, "outer_planes_before_relaxing": "Sr, Sn at 0.4 Å, Sr at 1.0 Å, Sr₂ at 1.5 Å", "on_the_relaxed_bare_face": "each element's outermost atom lies at a depth of 0.0 Å for Sr and 0.6 Å for Sn", "hse06_gap_eV": 0.53, "r2scan_rvv10_gap_without_spin_orbit_coupling_eV": 0.47, "spin_orbit_coupling_included": true, "bare_ionisation_energy_eV": 3.19, "bare_electron_affinity_eV": 2.67}, "film": {"formula": "SrBi2Ta2O9", "space_group": "Cmc2_1", "lattice_lengths_A": [24.755, 5.533, 5.518], "face": "(110)", "cells_in_the_ending": 1, "outer_planes_before_relaxing": "O, BiO at 0.8 Å, TaO₂ at 1.3 Å, SrO₂ at 1.7 Å (the cut goes through a plane of BiO₂, and leaves it partly filled, with O)", "on_the_relaxed_bare_face": "each element's outermost atom lies at a depth of 0.0 Å for O, 0.7 Å for Bi, 1.0 Å for Sr and 1.0 Å for Ta", "note": "The lattice lengths are the unstrained crystal's, and the bare levels the strained film's.", "hse06_gap_eV": 3.74, "r2scan_rvv10_gap_without_spin_orbit_coupling_eV": 2.9, "spin_orbit_coupling_included": true, "bare_ionisation_energy_eV": 7.0, "bare_electron_affinity_eV": 3.27}, "fit": "1 cell of SrBi₂Ta₂O₉(110) on 1 of Sr₂Sn(101), with [001] along [010], in 70.2 Å² and 160 atoms; the film is strained by +3.4% and −3.0% in the plane and +0.1% along its normal", "values": {"valence_offset_eV": -3.45, "conduction_offset_eV": -0.24, "work_of_separation_J_per_m2": 2.55, "shortest_distance_across_A": 2.21, "interface_dipole_eV": 0.36, "alignment": "staggered (type II), with the lower conduction edge in SrBi₂Ta₂O₉ and the higher valence edge in Sr₂Sn"}, "standard_errors": {"valence_offset_eV": 0.2, "conduction_offset_eV": 0.2, "interface_dipole_eV": 0.2}, "definitions": {"valence_offset_eV": "The film's valence edge less the substrate's.", "conduction_offset_eV": "The film's conduction edge less the substrate's.", "work_of_separation_J_per_m2": "The energy to part the interface into two relaxed slabs, with the film still strained.", "shortest_distance_across_A": "The shortest distance between an atom of the substrate and one of the film.", "interface_dipole_eV": "How far joining raises the film's levels against the substrate's, from where a common vacuum level puts them.", "standard_errors": "Rough allowances for tied endings, a field in a slab, charge in r²SCAN's bands or a semimetal's gap on the k-mesh. They aren't statistical, and leave out the method's own error."}, "search": ["the learned potential PET-MAD, with D3's dispersion, relaxed 96 placings of 6 pairs of endings, and has a work of separation of 2.06 J/m² for this one", "Sr₂Sn ends, before relaxing and in one cell of its face, in Sr, Sn at 0.4 Å, Sr at 1.0 Å, Sr₂ at 1.5 Å", "SrBi₂Ta₂O₉ ends, before relaxing and in one cell of its face, in O, BiO at 0.8 Å, TaO₂ at 1.3 Å, SrO₂ at 1.7 Å (the cut goes through a plane of BiO₂, and leaves it partly filled, with O)"], "other_endings": ["in the same DFT with SrBi₂Ta₂O₉ ending in BiO, O at 0.4 Å, O at 0.7 Å, Ta at 1.2 Å (the cut goes through a plane of BiO₃, and leaves it partly filled, with BiO), which ranks 0.49 J/m² behind: valence offset −3.15 eV, conduction offset +0.05 eV, dipole +0.36 eV and work of separation 2.04 J/m², with a bare ionisation energy of 6.71 eV for SrBi₂Ta₂O₉ and O–Sr nearest across (its joined cell's furthest atom, of O, moved 1.80 Å; less sure, for states deep in a bare slab's gap, a rearranged joined cell, a rearranged bare slab and the start of a reaction or of mixing)", "in the same DFT with SrBi₂Ta₂O₉ ending in O, BiO at 1.0 Å, TaO₂ at 1.5 Å, SrO₂ at 1.9 Å (the cut goes through a plane of BiO₃, and leaves it partly filled, with O), which ranks 0.59 J/m² behind: valence offset −3.43 eV, conduction offset −0.22 eV, dipole +0.67 eV and work of separation 1.99 J/m², with a bare ionisation energy of 7.28 eV for SrBi₂Ta₂O₉ and O–Sn nearest across (its joined cell's furthest atom, of Sr, moved 0.69 Å; less sure, for charge in r²SCAN's own bands and states deep in a bare slab's gap)"], "bonding": "shortest distance across 2.21 Å (O–Sn, the film's atom first); contacts within 1.17 times their covalent radii and 0.7 Å of both atoms' shortest: O–Sn 1.4 per nm² at 2.21 Å, O–Sr 14.3 per nm² at 2.35–2.64 Å, Bi–Sn 1.4 per nm² at 2.95 Å", "structure": {"cell_A": [[5.35, 0.0, 0.0], [0.0, 13.112, 0.0], [0.0, 0.0, 60.48]], "symbols": "Sr Sn Sr Sr Sr Sn Sn Sr Sr Sr Sn Sr Sr Sn Sr Sr Sr Sn Sn Sr Sr Sr Sn Sr Sr Sn Sr Sr Sr Sn Sn Sr Sr Sr Sn Sr Sr Sn Sr Sr Sr Sn Sn Sr Sr Sr Sn Sr O Bi O O Ta O O Sr O Ta O O O Bi Bi O O O Ta O Sr O O Ta O O Bi O O Bi O O Ta O O Sr O Ta O O O Bi Bi O O O Ta O Sr O O Ta O O Bi O O Bi O O Ta O O Sr O Ta O O O Bi Bi O O O Ta O Sr O O Ta O O Bi O O Bi O O Ta O O Sr O Ta O O O Bi Bi O O O Ta O Sr O O Ta O O Bi O", "substrate_atoms": 48, "positions_from_the_learned_potential_A": [[1.33, 10.57, 6.86], [4.02, 3.38, 7.5], [1.34, 5.2, 7.28], [4.01, 8.04, 8.4], [1.34, 1.42, 8.23], [4.01, 11.55, 8.54], [1.34, 7.3, 10.3], [4.01, 4.49, 10.52], [1.34, 10.86, 10.8], [4.01, 0.65, 11.1], [1.34, 2.47, 11.77], [4.01, 8.27, 12.15], [1.34, 5.45, 13.22], [4.01, 11.25, 13.6], [1.34, 0.04, 14.17], [4.01, 2.89, 14.6], [1.34, 9.22, 14.88], [4.01, 6.35, 14.98], [1.34, 2.0, 16.84], [4.01, 12.25, 16.94], [1.34, 5.46, 17.21], [4.01, 8.32, 17.65], [1.34, 10.21, 18.22], [4.01, 2.9, 18.6], [1.34, 0.08, 19.66], [4.01, 5.89, 20.05], [1.34, 7.78, 20.61], [4.01, 10.63, 21.05], [1.34, 3.85, 21.33], [4.01, 0.99, 21.43], [1.34, 9.75, 23.29], [4.01, 6.88, 23.39], [1.34, 0.1, 23.66], [4.01, 2.95, 24.1], [1.34, 4.85, 24.66], [4.01, 10.65, 25.05], [1.34, 7.83, 26.11], [4.06, 0.52, 26.46], [1.37, 2.32, 27.1], [3.98, 5.37, 27.3], [1.4, 11.56, 27.47], [4.0, 8.78, 27.88], [1.24, 4.82, 29.4], [4.09, 2.0, 29.79], [1.33, 8.25, 30.28], [4.16, 10.97, 30.33], [1.53, 13.1, 30.42], [3.79, 5.78, 31.48], [2.54, 0.6, 53.62], [3.3, 10.49, 52.65], [2.61, 4.64, 52.58], [1.14, 11.53, 52.45], [1.23, 0.32, 52.39], [0.86, 2.46, 52.41], [4.7, 8.95, 51.91], [3.71, 2.41, 52.38], [2.11, 8.9, 51.94], [1.21, 4.28, 51.48], [4.87, 0.39, 51.26], [2.27, 0.5, 50.87], [0.82, 6.02, 50.82], [3.46, 7.37, 50.95], [0.74, 9.76, 50.5], [3.5, 11.12, 50.66], [4.85, 3.61, 50.44], [2.21, 3.58, 50.07], [3.78, 12.83, 49.77], [4.84, 8.2, 49.35], [0.97, 1.67, 49.2], [2.17, 8.21, 49.32], [3.77, 1.55, 49.0], [3.78, 3.82, 48.86], [3.78, 5.65, 48.74], [5.26, 12.34, 48.63], [0.74, 6.65, 48.51], [2.55, 12.33, 48.29], [5.27, 3.46, 47.66], [3.46, 9.1, 47.51], [2.6, 3.4, 47.32], [1.11, 10.1, 47.12], [1.06, 11.98, 47.06], [1.09, 1.07, 46.85], [4.91, 7.58, 46.67], [3.69, 1.0, 46.62], [2.24, 7.55, 46.55], [1.06, 3.09, 46.14], [4.99, 12.14, 45.75], [2.32, 12.09, 45.53], [1.11, 4.82, 45.36], [3.45, 5.96, 45.4], [0.78, 8.54, 45.12], [3.79, 9.67, 45.16], [4.99, 2.4, 44.99], [2.31, 2.35, 44.77], [3.74, 11.4, 44.38], [4.91, 6.94, 43.98], [1.01, 0.38, 43.9], [2.23, 6.91, 43.85], [3.77, 0.31, 43.67], [3.74, 2.51, 43.46], [3.78, 4.39, 43.4], [5.28, 11.09, 43.19], [0.78, 5.39, 43.02], [2.59, 11.03, 42.86], [5.27, 2.21, 42.25], [3.46, 7.85, 42.1], [2.6, 2.15, 41.92], [1.11, 8.85, 41.72], [1.06, 10.73, 41.66], [1.09, 12.94, 41.45], [4.91, 6.34, 41.26], [3.69, 12.87, 41.22], [2.24, 6.31, 41.14], [1.06, 1.84, 40.74], [4.99, 10.89, 40.35], [2.32, 10.84, 40.13], [1.11, 3.57, 39.96], [3.45, 4.71, 39.99], [0.78, 7.29, 39.72], [3.79, 8.42, 39.76], [4.99, 1.16, 39.58], [2.31, 1.1, 39.36], [3.74, 10.15, 38.97], [4.91, 5.7, 38.57], [1.01, 12.24, 38.49], [2.23, 5.67, 38.45], [3.77, 12.17, 38.27], [3.74, 1.26, 38.06], [3.78, 3.14, 38.0], [5.28, 9.85, 37.79], [0.78, 4.14, 37.62], [2.59, 9.78, 37.46], [5.13, 0.79, 36.77], [3.46, 6.69, 36.97], [2.46, 0.83, 36.62], [1.25, 7.62, 36.52], [1.1, 9.49, 36.24], [1.03, 11.49, 35.87], [4.98, 5.25, 35.9], [3.7, 11.7, 35.86], [2.37, 5.18, 35.84], [1.03, 0.87, 35.32], [5.0, 9.27, 34.81], [2.37, 9.45, 34.63], [0.96, 2.62, 34.94], [3.75, 3.78, 34.6], [1.04, 6.13, 34.39], [2.9, 7.92, 32.26], [5.01, 0.06, 34.05], [2.32, 0.1, 34.04], [3.82, 9.23, 33.27], [5.07, 4.82, 33.25], [1.05, 11.2, 33.3], [2.4, 4.82, 33.23], [3.53, 11.05, 32.79], [3.67, 0.4, 32.69], [3.75, 2.2, 32.46], [5.29, 9.28, 31.99], [1.21, 3.3, 31.82], [4.82, 13.11, 31.15]], "relaxed_positions_A": [[1.33, 10.57, 6.86], [4.02, 3.38, 7.5], [1.34, 5.2, 7.28], [4.01, 8.04, 8.4], [1.34, 1.42, 8.23], [4.01, 11.55, 8.54], [1.34, 7.3, 10.3], [4.01, 4.49, 10.52], [1.34, 10.86, 10.8], [4.01, 0.65, 11.1], [1.34, 2.47, 11.77], [4.01, 8.27, 12.15], [1.34, 5.45, 13.22], [4.01, 11.25, 13.6], [1.34, 0.04, 14.17], [4.01, 2.89, 14.6], [1.34, 9.22, 14.88], [4.01, 6.35, 14.98], [1.34, 2.0, 16.84], [4.01, 12.25, 16.94], [1.34, 5.46, 17.21], [4.01, 8.32, 17.65], [1.34, 10.21, 18.22], [4.01, 2.9, 18.6], [1.34, 0.08, 19.66], [4.01, 5.89, 20.05], [1.34, 7.78, 20.61], [4.01, 10.63, 21.05], [1.34, 3.85, 21.33], [4.01, 0.99, 21.43], [1.34, 9.75, 23.29], [4.01, 6.88, 23.39], [1.34, 0.1, 23.66], [4.01, 2.95, 24.1], [1.34, 4.85, 24.66], [4.01, 10.65, 25.05], [1.34, 7.83, 26.11], [4.03, 0.52, 26.5], [1.38, 2.31, 27.21], [4.0, 5.34, 27.48], [1.32, 11.49, 27.43], [3.99, 8.76, 27.79], [1.28, 4.76, 29.66], [4.3, 1.94, 30.04], [1.21, 8.23, 30.13], [4.07, 10.74, 30.47], [1.61, 12.94, 30.29], [3.77, 6.02, 31.72], [2.54, 0.52, 53.62], [3.3, 10.41, 52.65], [2.62, 4.57, 52.58], [1.14, 11.46, 52.45], [1.23, 0.24, 52.38], [0.86, 2.39, 52.41], [4.7, 8.87, 51.91], [3.71, 2.33, 52.37], [2.11, 8.83, 51.94], [1.21, 4.21, 51.48], [4.87, 0.32, 51.25], [2.27, 0.43, 50.87], [0.82, 5.94, 50.82], [3.46, 7.29, 50.95], [0.74, 9.69, 50.49], [3.5, 11.04, 50.66], [4.86, 3.53, 50.44], [2.21, 3.51, 50.07], [3.78, 12.76, 49.77], [4.84, 8.12, 49.35], [0.97, 1.6, 49.2], [2.17, 8.13, 49.31], [3.77, 1.47, 48.99], [3.78, 3.74, 48.86], [3.78, 5.58, 48.74], [5.26, 12.26, 48.63], [0.75, 6.57, 48.51], [2.56, 12.25, 48.29], [5.27, 3.39, 47.66], [3.47, 9.03, 47.5], [2.6, 3.32, 47.32], [1.11, 10.03, 47.12], [1.06, 11.9, 47.06], [1.1, 1.0, 46.85], [4.91, 7.51, 46.66], [3.69, 0.93, 46.62], [2.24, 7.48, 46.55], [1.06, 3.01, 46.14], [4.99, 12.07, 45.75], [2.32, 12.01, 45.53], [1.12, 4.74, 45.36], [3.45, 5.88, 45.39], [0.78, 8.46, 45.12], [3.79, 9.6, 45.16], [4.99, 2.33, 44.99], [2.32, 2.27, 44.76], [3.74, 11.33, 44.38], [4.91, 6.87, 43.97], [1.01, 0.3, 43.9], [2.23, 6.84, 43.85], [3.77, 0.23, 43.67], [3.74, 2.43, 43.46], [3.78, 4.31, 43.4], [5.28, 11.02, 43.19], [0.79, 5.32, 43.02], [2.6, 10.95, 42.86], [5.27, 2.14, 42.25], [3.47, 7.78, 42.1], [2.6, 2.07, 41.92], [1.11, 8.78, 41.72], [1.06, 10.65, 41.65], [1.1, 12.86, 41.45], [4.91, 6.26, 41.26], [3.69, 12.79, 41.22], [2.24, 6.23, 41.14], [1.06, 1.76, 40.74], [4.99, 10.82, 40.35], [2.32, 10.76, 40.13], [1.12, 3.49, 39.96], [3.45, 4.63, 39.99], [0.78, 7.21, 39.72], [3.79, 8.35, 39.75], [4.99, 1.08, 39.58], [2.32, 1.02, 39.36], [3.74, 10.08, 38.97], [4.91, 5.62, 38.57], [1.01, 12.16, 38.49], [2.23, 5.59, 38.45], [3.77, 12.1, 38.27], [3.74, 1.19, 38.06], [3.78, 3.06, 38.0], [5.28, 9.77, 37.79], [0.79, 4.07, 37.61], [2.6, 9.71, 37.46], [5.28, 0.79, 36.94], [3.49, 6.55, 36.84], [2.62, 0.78, 36.53], [1.02, 7.57, 36.31], [1.07, 9.51, 36.19], [1.12, 11.55, 35.99], [4.95, 5.15, 35.92], [3.69, 11.57, 35.83], [2.32, 5.07, 35.77], [1.05, 0.75, 35.37], [5.01, 9.63, 34.87], [2.34, 9.44, 34.66], [0.99, 2.51, 35.02], [3.54, 3.59, 34.53], [0.79, 6.24, 34.48], [2.69, 8.3, 31.95], [4.92, 0.0, 34.24], [2.19, 0.05, 33.94], [3.79, 8.98, 33.34], [5.01, 4.62, 33.25], [1.03, 11.07, 33.22], [4.11, 7.19, 34.01], [3.58, 11.07, 32.89], [3.71, 0.11, 32.73], [3.67, 1.94, 32.39], [5.23, 9.15, 32.04], [1.32, 3.34, 32.25], [5.02, 12.87, 31.34]], "largest_force_eV_per_A": 0.056}, "notes_on_the_results": {"warnings": ["Alone, the slab of Sr₂Sn has states deep in its gap, as a face that isn't fully reconstructed does. Its bare levels, the dipole and the work may therefore be far from a real surface's, and so may the line-up where the crystals hardly bond.", "In the slab of SrBi₂Ta₂O₉, the elements' potentials have shifted from the bulk's by amounts that differ by 0.30 eV, and their mean places its edges.", "SrBi₂Ta₂O₉'s bare levels, and so the dipole, are those of its partly filled plane, and may be far from a real surface's. So may the line-up, where the crystals hardly bond.", "In r²SCAN's narrower gaps the two crystals' bands overlap, so charge that passes between them may make the offsets too small.", "The joined cell has rearranged, moving an atom of O in SrBi₂Ta₂O₉ by 3.5 Å, and another search could end elsewhere.", "The crystals have begun to react or mix, and the values include that. These atoms have lost at least half of their shortest bonds to their own crystal, and are bonded to the other: 1 O of SrBi₂Ta₂O₉ (from Bi to Sr)."]}, "run_times": ["structure search with the learned potential PET-MAD and D3 (160 atoms): 1,237 s on 16 vCPUs (AMD EPYC).", "r²SCAN+rVV10 potentials and edges of a bulk crystal in our DFT code, 2 runs (12 to 28 atoms): 5 to 16 s each on 16 vCPUs (AMD EPYC).", "HSE06 band edges of a bulk crystal in our DFT code (12 atoms): 15 s on 16 vCPUs (Intel Xeon).", "HSE06 band edges of a bulk crystal in our DFT code (28 atoms): 33 s on 60 vCPUs (AMD EPYC).", "r²SCAN+rVV10 relaxation of a slab in our DFT code, 7 runs (48 to 160 atoms): 93 to 3,341 s each on 16 vCPUs (AMD EPYC, Intel Xeon).", "r²SCAN+rVV10 single point of a slab in our DFT code, 7 runs (48 to 160 atoms): 34 to 323 s each on 16 vCPUs (AMD EPYC, Intel Xeon)."]}